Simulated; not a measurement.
{"formula": "Ag2B2Se3S", "space_group": "C2", "property": "band gap", "method": {"name": "HSE06, without phonons or spin–orbit coupling, but for the values that name the coupling", "program": "dft", "known_error": "In our tests on 80 compounds of Cu or Ag, HSE06 missed the measured gap by 0.35 eV on average, and was usually too narrow."}, "caution": "The crystal's structure or ground state is in some doubt; see the notes after the results.", "structure": {"cell": {"a": 10.327, "b": 5.816, "c": 5.63, "beta": 120.14}, "sites": [["Ag", "4c", 0.1112, 0, 0.8799], ["B", "4c", 0.1215, 0.4686, 0.3835], ["Se", "2a", 0, 0.6316, 0], ["Se", "4c", 0.2601, 0.2323, 0.3364], ["S", "2b", 0, 0.3084, 0.5]], "relaxed_in": "r²SCAN", "starting_structure": "a guess, made by putting other elements into a known structure and scaling its cell"}, "values": {"band_gap_eV": 2.56, "gap_type": "direct", "valence_top_at": "Γ", "conduction_bottom_at": "Γ", "least_direct_gap_eV": 2.56, "band_gap_with_spin_orbit_eV": 2.53}, "ground_state": {"method": "r²SCAN", "program": "dft", "energy_above_hull_meV_per_atom": 64, "band_gap_eV": 2.07, "magnetic_order": "none"}, "notes_on_the_results": {"notes": ["The gap with spin–orbit coupling is HSE06's, less the 0.03 eV that the coupling takes from the gap in r²SCAN on this structure.", "The remaining notes are on the crystal's structure and ground state.", "The crystal's relaxation moved far from the starting structure."]}, "run_times": {"this_property": ["HSE06 single point with band energies (8 atoms, 4×4×4 k-mesh, bands at 2 k-points): 22 s on 16 vCPUs (AMD EPYC).", "r²SCAN+SOC single point with band energies (8 atoms, 4×4×4 k-mesh, with a search for the band edges over many further k-points): 14 s on 16 vCPUs (AMD EPYC).", "Together these used 9.6 vCPU-minutes.", "Of these, the runs added for a study of the band edges with spin–orbit coupling (methods run: r²SCAN+SOC) used 3.7 vCPU-minutes.", "A calculation may also rest on runs that weren't added for it."]}}